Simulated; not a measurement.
{"reaction": "WOF4 + BCl3 → WOClF3 + BCl2F", "what": "Exchange of ligands in the gas: F on W changes places with Cl on the B of BCl3.", "about": "One reaction of two uncharged molecules in the gas. The first is a precursor for atomic layer or chemical vapour deposition, a fragment of one or the product of its earlier exchanges, and the other a co-reactant, etchant, by-product or radical that it may meet. Such reactions run where doses overlap, and are only analogues of those on a surface. The reaction was listed by rule, so the same pair may react faster in another way, and its molecules may never have been made. Each is taken as a monomer, though some, such as BH3 and many of Al's, dimerise. Formulas show which atoms are joined, and no multiple bonds.", "method": {"program": "PySCF 2.15.1, in Gaussian basis sets with density fitting. Elements beyond Kr have scalar-relativistic core potentials, and lighter ones no relativity.", "search": "The learned potential OrbMol-v2 searched each molecule's shapes, conformers and spins. It sought the path from random guesses with the bonds half made, and by drawing the free molecules together, and followed each saddle down on both sides. Isomers of one complex are taken to interconvert freely.", "structures": "The lowest few forms of each molecule and the lowest path's saddles were relaxed in ωB97X-D3(BJ), in def2-TZVP with def2-SVP on C and H. So were that path's intermediates, and the reactants' complex and the deepest one where the potential binds them by over 34 kJ/mol, in one whole spin. That functional also gave the harmonic vibrations (by finite differences), the dipoles, the Mayer bond orders and the Hirshfeld charges, whose free atoms are spherical, spin-restricted Hartree–Fock ones.", "energies": "Single points on those structures in def2-TZVPD, with no counterpoise correction. ωB97M-V is the main method, and each molecule has the spin that is lowest in it. Open shells are unrestricted, and so is a singlet saddle, pair's complex or molecule with a partly filled d shell, where ωB97X-D3(BJ) finds that lower. Those states were tested for stability only in that functional, from which the others start. The d⁰ molecules of Cr, Ru and Os were tested too, unless a doubt says otherwise, but are taken as open shells only where all four functionals prefer that by 8 kJ/mol or more, since exact exchange favours it. Other singlet molecules are restricted and untested. r²SCAN has no exact exchange, and usually puts barriers too low. Spin–orbit coupling is left out, but for the levels of free O, OH and halogen atoms, which are from separate first-order PBE0 runs in our DFT code.", "CCSD(T)": "On restricted Hartree–Fock orbitals with a frozen core, in def2-TZVPP, plus MP2's change on going to def2-QZVPP. It isn't extrapolated to a complete basis. Transition metals' outer s and p shells, and the d shells of Ga to Br and In to I, are correlated in these valence bases with no counterpoise correction, which overbinds their saddles and complexes (by up to 26 kJ/mol, or 39%, in a few tests in MP2).", "thermal_terms": "Ideal gases at 1 bar, of rigid rotors with unscaled harmonic vibrations, each in one conformer. The entropy of modes under about 100 cm⁻¹ is damped by Grimme's formula. All the methods share these terms.", "rates": "Transition-state theory from the free reactants over each saddle, with Eckart's tunnelling. That is in series with their meeting, as hard spheres 5 Å across, and with the products' parting, by detailed balance with such a meeting (or for a single product, with its falling apart at kT/h). They're forward rates, in the limit of high pressure, with any complex in a steady state. An error of 10 kJ/mol changes one eightfold at 300 °C. The shared entropies' error can be tenfold too, and isn't in the spread."}, "known_errors": ["Against measurements on small molecules, ωB97M-V missed three of our five marks. Its reaction enthalpies are off by 7 kJ/mol on average (8%) in 27 cases with no transition metal, which passed, and by 20 (24%) in 14 with one, which missed. Its 16 rates of abstraction are off threefold on average, which passed. Its 12 other rates are off twentyfold, and their changes between like cases by 106%, which missed. The worst are its only two of transition metals: Ti(NMe2)4 with NH3 is ten million times too slow, for no known reason, and Fe(CO)4 with H2, which changes spin, 20,000 times too fast. Its 20 activation energies are off by 7 kJ/mol (42%), which missed. In that order CCSD(T), which lacks that Ti case, is off by 6%, 16%, elevenfold, eightfold and 21%. Four more cases have no calculated rate. Nearly all the rates are of silanes and germanes, and none is of Mo, W, Ru, Rh or Ir, nor of an exchange between centres, a silylation, an addition to an oxo or a transfer of O.", "In 47 random cases with a rate, most of them small, a separate search from other random starts gave one over ten times higher in 1 (2%), by 300,000 times, and over ten times lower in 2.", "DFT refines only the potential's lowest saddle for a stage, unless that fails. "], "molecules": {"WOF4": {"spin": "singlet", "reacting_bonds": ["W–F 1.85 Å, order 1.02"], "charges_e": ["W +1.01"], "dipole_D": 0.39, "symmetry_number": 4}, "BCl3": {"spin": "singlet", "reacting_bonds": ["B–Cl 1.74 Å, order 1.33"], "charges_e": ["B +0.16"], "dipole_D": 0.0, "symmetry_number": 6}, "WOClF3": {"spin": "singlet", "reacting_bonds": ["W–Cl 2.27 Å, order 1.13"], "charges_e": ["W +0.92"], "dipole_D": 0.6, "symmetry_number": 1}, "BCl2F": {"spin": "singlet", "reacting_bonds": ["B–F 1.32 Å, order 1.27"], "charges_e": ["B +0.25"], "dipole_D": 0.28, "symmetry_number": 2}}, "reaction_enthalpy_at_298_K_kJ_mol": {"ωB97M-V": -33.8, "PW6B95-D3(BJ)": -38.8, "PBE0-D3(BJ)": -35.4, "r²SCAN-D4": -34.4, "CCSD(T)": -36.0, "range": "5.0 kJ/mol, 14% of their mean size", "signs": "agree"}, "of_which_zero_point_kJ_mol": 1.3, "reaction_entropy_at_298_K_J_mol_K": 20.3, "ωB97M-V_reaction_free_energy_at_1_bar_kJ_mol": {"100 °C": -41.3, "200 °C": -43.2, "300 °C": -45.1, "400 °C": -46.9}, "paths": [{"whole_spin": "singlet", "tries": 192, "path": "The lowest found. A lower one may exist.", "stages": [{"saddle_between": "the reactants' complex and an intermediate with both the old and the new bonds, by descents in DFT", "imaginary_mode_cm-1": "220i", "enthalpy_over_the_free_reactants_at_298_K_kJ_mol": {"ωB97M-V": -1.9, "PW6B95-D3(BJ)": 4.2, "PBE0-D3(BJ)": 6.3, "r²SCAN-D4": 2.7, "CCSD(T)": -1.7, "range": "8.2 kJ/mol, of values near zero", "signs": "too near zero to tell"}, "of_which_zero_point_kJ_mol": 1.3, "entropy_at_298_K_J_mol_K": -168.5, "parting": ["W–F 1.97 Å, order 0.62", "B–Cl 1.86 Å, order 0.98"], "forming": ["W–Cl 2.72 Å, order 0.33", "B–F 1.78 Å, order 0.42"], "charge_on_the_first_reactants_atoms_e": 0.06, "structure_Å": "W 0.00 0.00 0.00; F 1.91 -0.47 0.17; F -1.46 0.92 -0.62; F 0.06 -1.02 -1.54; F 0.41 1.36 1.17; O -0.66 -1.10 1.06; Cl 3.66 -0.61 -1.97; B 2.95 0.54 -0.86; Cl 3.95 1.39 0.31; Cl 1.57 1.56 -1.58"}, {"saddle_between": "an intermediate with both the old and the new bonds and the products' complex, by descents in DFT", "imaginary_mode_cm-1": "110i", "enthalpy_over_the_free_reactants_at_298_K_kJ_mol": {"ωB97M-V": 14.9, "PW6B95-D3(BJ)": 15.1, "PBE0-D3(BJ)": 20.5, "r²SCAN-D4": 15.2, "CCSD(T)": 14.6, "range": "5.9 kJ/mol, 37% of their mean size", "signs": "agree"}, "of_which_zero_point_kJ_mol": 2.5, "entropy_at_298_K_J_mol_K": -162.2, "parting": ["W–F 2.30 Å, order 0.21", "B–Cl 2.54 Å, order 0.26"], "forming": ["W–Cl 2.43 Å, order 0.79", "B–F 1.39 Å, order 0.91"], "charge_on_the_first_reactants_atoms_e": 0.07, "structure_Å": "W 0.00 0.00 0.00; F 2.18 -0.57 0.44; F -1.68 0.53 -0.43; F 0.17 -1.21 -1.39; F 0.33 1.40 1.17; O -0.23 -1.15 1.19; Cl 3.90 -0.88 -1.56; B 3.22 0.03 -0.26; Cl 4.06 1.30 0.57; Cl 1.41 1.34 -1.45"}], "lowest_complexes_found": [{"what": "an intermediate with both the old and the new bonds", "enthalpy_over_the_free_reactants_at_298_K_kJ_mol": {"ωB97M-V": -0.5, "PW6B95-D3(BJ)": 4.9, "PBE0-D3(BJ)": 6.8, "r²SCAN-D4": 4.6, "range": "7.3 kJ/mol, of values near zero", "signs": "too near zero to tell"}, "entropy_at_298_K_J_mol_K": -162.9, "parting": ["W–F 2.05 Å, order 0.48", "B–Cl 1.92 Å, order 0.88"], "forming": ["W–Cl 2.64 Å, order 0.42", "B–F 1.57 Å, order 0.61"], "charge_on_the_first_reactants_atoms_e": 0.13}]}], "rates": {"°C": [100, 200, 300, 400], "log10_rate_constant_cm3_per_molecule_and_s": {"ωB97M-V": [-17.1, -16.5, -16.2, -15.9], "PW6B95-D3(BJ)": [-17.1, -16.6, -16.2, -16.0], "PBE0-D3(BJ)": [-17.9, -17.2, -16.7, -16.4], "r²SCAN-D4": [-17.1, -16.6, -16.2, -16.0], "CCSD(T)": [-17.0, -16.5, -16.2, -15.9], "range": [0.9, 0.7, 0.5, 0.5]}, "ωB97M-V_log10_chance_per_collision": [-7.5, -7.0, -6.7, -6.4], "ωB97M-V_limited_at_300_°C_by": "a saddle", "ωB97M-V_tunnelling_factor_at_the_highest_saddle": [1.0, 1.0, 1.0, 1.0]}, "run_times": ["search over shapes, conformers and spins, with the learned potential OrbMol-v2, 4 runs (4 to 6 atoms): 11 to 18 s each on 4 vCPUs (AMD EPYC).", "ωB97X-D3(BJ) relaxations and vibrations, and single points in four functionals, in PySCF, 2 runs (6 atoms): 185 to 248 s each on 8 vCPUs (AMD EPYC).", "ωB97X-D3(BJ) relaxations and vibrations, and single points in four functionals, in PySCF, 2 runs (4 atoms): 60 to 66 s each on 4 vCPUs (AMD EPYC).", "search for a reaction's path, with the learned potential OrbMol-v2, 2 runs (10 atoms): 196 to 383 s each on 16 vCPUs (AMD EPYC).", "ωB97X-D3(BJ) saddle search and vibrations, and single points in four functionals, in PySCF, 2 runs (10 atoms): 2,303 to 4,335 s each on 16 vCPUs (AMD EPYC, Intel Xeon).", "ωB97X-D3(BJ) relaxation of a complex, its vibrations, and single points in four functionals, in PySCF (10 atoms): 774 s on 16 vCPUs (AMD EPYC).", "CCSD(T) in a triple-zeta basis, and MP2 in that and a quadruple-zeta one, in PySCF, 2 runs (10 atoms): 3,297 to 4,462 s each on 32 vCPUs (Intel Xeon).", "CCSD(T) in a triple-zeta basis, and MP2 in that and a quadruple-zeta one, in PySCF, 2 runs (6 atoms): 486 to 803 s each on 8 vCPUs (AMD EPYC, Intel Xeon).", "CCSD(T) in a triple-zeta basis, and MP2 in that and a quadruple-zeta one, in PySCF, 2 runs (4 atoms): 59 to 63 s each on 4 vCPUs (AMD EPYC)."]}